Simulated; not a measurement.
{"formula": "Hg3HfSe2F6", "space_group": "P-3m1", "property": "effective masses", "method": {"name": "r²SCAN without spin–orbit coupling or phonons, as the bare bands' conductivity masses, averaged over each edge's carriers at 300 K", "program": "The DFT code and BoltzTraP2 26.3.1", "known_error": "We have no test on bands as narrow as its holes', whose masses depend strongly on the functional, and whose real carriers often hop as small polarons, while in our tests the electrons' masses of 12 semiconductors were 8% off HSE06's."}, "notes": ["A carrier's mass is the harmonic mean over directions.", "The distance to the next band is the least at one k-point, among the states within 0.1 eV of the edge.", "Spin–orbit coupling on its heavy atoms can change the masses markedly.", "The remaining notes are on the crystal's structure and ground state.", "The gap of a halide in r²SCAN is typically 25 to 35% too narrow, by our tests."], "structure": {"cell": {"a": 7.302, "c": 5.025}, "sites": [["Hg", "3e", 0.5, 0, 0], ["Hf", "1b", 0, 0, 0.5], ["Se", "2d", "1/3", "2/3", 0.2685], ["F", "6i", 0.1313, 0.8687, 0.7248]], "relaxed_in": "r²SCAN", "starting_structure": "a guess, made by putting other elements into another crystal's structure, and relaxing or resizing it with learned potentials"}, "values": {"electron_mass_mₑ": 0.69, "electron_masses_by_direction_mₑ": {"in the ab plane": 0.69, "along c": 0.68}, "electron_density_of_states_mass_mₑ": 0.67, "effective_density_of_conduction_states_at_300_K_per_cm3": 1.4e+19, "conduction_bottom_at": "Γ", "distance_to_the_next_conduction_band_eV": 1.27, "hole_mass_mₑ": 3.2, "hole_masses_by_direction_mₑ": {"in the ab plane": 3.2, "along c": 3.2}, "hole_density_of_states_mass_mₑ": 5.8, "effective_density_of_valence_states_at_300_K_per_cm3": 3.5e+20, "valence_top_at": "M", "distance_to_the_next_valence_band_eV": 0.0}, "ground_state": {"method": "r²SCAN", "program": "dft", "energy_above_hull_meV_per_atom": 0, "magnetic_order": "none"}, "run_times": {"this_property": ["r²SCAN single point with band energies (12 atoms, 60 k-points, bands at 31 k-points): 12 s on 4 vCPUs (AMD EPYC).", "r²SCAN single point with band energies, 4 runs (12 atoms, 60 k-points): from 6 s (bands at 127 k-points) to 17 s (bands at 320 k-points) on 16 vCPUs (AMD EPYC), summing to 49 s.", "BoltzTraP2, band interpolation and Boltzmann transport (12 atoms, 6 bands, 308 irreducible k-points): 6 s on 4 vCPUs (Intel Xeon).", "Together these used 14 vCPU-minutes."]}}